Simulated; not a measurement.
{"property": "binding of a point defect to a dislocation", "host": "Ag", "host_structure": "fcc", "dislocation": "1/2⟨110⟩ edge dislocation", "burgers_vector": "1/2⟨110⟩, 2.87 Å long", "line": "⟨112⟩", "glide_plane": "{111}", "defect": "Zn in place of Ag", "series": ["Substitutes for Ag, and its vacancy, at the 1/2⟨110⟩ edge dislocation in Ag, by defect", "Zn in place of Ag at the dislocations of Ag, by dislocation", "Substitutional Zn at the 1/2⟨110⟩ edge dislocation in fcc elements, by host"], "definition": "The defect's energy in the perfect crystal less that at its best place found at the core, each over the same cell without it, so that a positive value means attraction. The defect is defined by the atoms added and removed, and may take any shape.", "cell": "A periodic cell of 744 atoms, 9.9 Å long along the line, has two straight dislocations of opposite sign. Each lies 25 Å from the nearest other, and the cell was strained to cancel its mean normal stresses across the line, which leaves shear stresses of up to 0.5 GPa. Like dislocations repeat every 45 Å on a glide plane, which makes a split or spread core narrower than a lone one. One dislocation takes the defect.", "method": "Plane-wave PAW DFT in our DFT code, at 0 K, with no vibrations or spin–orbit coupling. Every run has a cutoff of 330 eV (the middle of its fade, and below the program's default for many elements), with our DFT code's larger frozen core for Ag, and Gaussian smearing of 0.25 eV. PBEsol relaxed the structures, at its own lattice. The values in r²SCAN and RPBE are single points on those, scaled to each one's own volume. Each supercell's energy follows our DFT code's search for lower electronic states, magnetic ones included. The reference is a perfect supercell of 288 atoms with the same length along the line. Forces are under 0.02 eV/Å, with the atoms over 11 Å across the line from the defect held, on a 1×1×2 k-mesh that is shifted by a quarter step. Half-shifted meshes of 2×2×6 and 3×3×6 in the two cells, run from the same moments with no new search, change PBEsol's binding by +0.01 eV, which is added to each method's value. They also decide between places within 0.08 eV.", "search": "At the core the learned potential PET-MAD made 39 relaxations, from unlike sites and from random leaps. DFT relaxed 5 structures: the lowest of those and some sites picked for their strain or bonding. The perfect crystal was searched likewise, with 1 in DFT.", "known_errors": "This kind of calculation narrowly missed its check against measurements. r²SCAN gave 9 of 13 bindings within a factor of 1.5 (median error 18%), while H in Al, N in Fe, O in Ta and Ag in Al were 36 to 70% too weak. Differences between like cases had 13 of 16 signs right, but a median error of 53%, where 50% was allowed. That covers only the hosts Al, Fe, Ni, Cu, Ag, Ta and W. In a test with embedded-atom potentials, this cell bound a vacancy 16% more strongly in Al and 26% more strongly in Cu than a cell over twice as wide. In 5 DFT repeats, a line at least half as long again changed the binding by 0.015 eV (3%) on average. In 11 random cases, a search twice as wide and from another seed changed none by over 0.03 eV (3%). On nine bindings in Al, Cu, Mo and W, eight of them in smaller cells, r²SCAN in VASP differed by 0.012 eV (2%) on average, and by at most 0.035 eV (9%). On 27 in Al, Nb and Ta it differed by 0.029 eV (4%) on average, and most for Fe, whose moments differed too: by 0.12 eV (14%) in Ta, and by 0.23 eV in Nb, where our DFT code found no binding. In 58 tests of r²SCAN, PBEsol and RPBE on small cells, these settings gave forces within 0.5% of those at 600 eV with the default cores.", "binding_energy_eV": {"PBEsol": 0.13, "r²SCAN": 0.14, "RPBE": 0.12}, "agreement": "All find attraction. They span 0.02 eV, or 15% of their mean size.", "by_place": {"about": "PBEsol's binding at each unlike place that it relaxed, on the relaxations' mesh, plus the finer meshes' change of the best place's binding. So the other rows can be 0.1 eV off.", "columns": ["x from the core's middle (Å)", "y", "the clean site's volume (% over the crystal's)", "nearest atoms", "binding (eV)"], "rows": [[-5.4, -0.9, -2.0, "11 Ag at 2.67–2.92 Å", 0.13], [-4.1, -0.9, -1.9, "11 Ag at 2.66–2.92 Å", 0.13], [-5.5, -3.2, -2.1, "12 Ag at 2.73–2.88 Å", 0.04], [18.1, -0.4, 0.0, "12 Ag at 2.82–2.85 Å", -0.01, "between the dislocations"], [-6.1, 1.6, 5.7, "13 Ag at 2.73–3.41 Å", -0.06]]}, "structures_in_PBEsol": {"about": "Of the main states. Atoms are given in Å from the guest, with z along the line, and at the core y normal to {111}. The crystal's nearest neighbours are 2.87 Å apart. A Löwdin charge depends on its basis, and suits only a comparison of the two places.", "clean_core": {"atoms_unlike_the_crystal's_by_common_neighbour_analysis_in_4.96_ang_of_line": {"hcp": 12, "other": 9}}, "at_the_core": {"ang_from_the_core's_middle": 5.5, "side": "the extra half-plane's (compressed)", "clean_site's_Voronoi_volume_percent_over_the_crystal's": -2.0, "nearest_atoms": "11 Ag at 2.67–2.92 Å", "ang_off_its_site": 0.04, "host_atoms_that_moved_over_0.3_bonds": 0, "Lowdin_charge_e": 0.74, "moment_added_to_the_cell_muB": 0.0, "atoms": ["Zn 0.00 0.00 0.00", "Ag 2.66 0.06 -0.15", "Ag -2.66 0.16 0.15", "Ag 1.33 0.05 2.35", "Ag -1.33 0.09 -2.36", "Ag -0.63 2.38 1.20", "Ag 0.88 2.36 -1.19", "Ag 1.30 -2.32 -0.83", "Ag -1.46 -2.27 -0.74", "Ag -0.08 -2.32 1.68", "Ag 1.36 0.01 -2.57", "Ag -1.37 0.06 2.57", "Ag -2.20 2.52 -1.31", "Ag 2.46 2.43 1.32", "Ag 2.70 -2.34 1.61", "Ag -0.08 -2.34 -3.28", "Ag -2.86 -2.23 1.77"]}, "in_the_perfect_crystal": {"nearest_atoms": "12 Ag at 2.84 Å", "ang_off_its_site": 0.0, "host_atoms_that_moved_over_0.3_bonds": 0, "Lowdin_charge_e": 0.74, "moment_added_to_the_cell_muB": 0.0, "atoms": ["Zn 0.00 0.00 0.00", "Ag -2.84 0.00 0.00", "Ag 0.00 -2.32 1.64", "Ag 1.42 2.32 0.82", "Ag -1.42 -2.32 -0.82", "Ag 2.84 0.00 0.00", "Ag 0.00 2.32 -1.64", "Ag 1.42 -2.32 -0.82", "Ag -1.42 2.32 0.82", "Ag 1.42 0.00 -2.46", "Ag -1.42 0.00 -2.46", "Ag 1.42 0.00 2.46", "Ag -1.42 0.00 2.46", "Ag -2.87 -2.34 1.66", "Ag 2.87 -2.34 1.66", "Ag 2.87 2.34 -1.66", "Ag -2.87 2.34 -1.66", "Ag 0.00 -2.34 -3.32", "Ag 0.00 2.34 3.32"]}}, "run_times": ["PBEsol relaxation of the host alone in the dipole's cell, with a search for lower electronic states, in our DFT code (744 atoms): 207 s on one H200.", "a search of a defect's sites and shapes, with the learned potential PET-MAD, 2 runs (288 to 744 atoms): 118 to 170 s each on 16 vCPUs (AMD EPYC, Intel Xeon).", "PBEsol relaxation of the defect in the dipole's cell, with a search for lower electronic states, in our DFT code, 5 runs (744 atoms): 211 to 218 s each on one H100.", "PBEsol single point of the host alone in the dipole's cell, on a finer mesh, in our DFT code (744 atoms): 96 s on one H200.", "PBEsol single point of the defect in the dipole's cell, on a finer mesh, in our DFT code, 2 runs (744 atoms): 218 to 222 s each on one H100.", "r²SCAN single point of the defect in the dipole's cell, with a search for lower electronic states, in our DFT code (744 atoms): 316 s on one H100.", "r²SCAN single point of the host alone in the dipole's cell, with a search for lower electronic states, in our DFT code (744 atoms): 300 s on one H100.", "RPBE single point of the defect in the dipole's cell, with a search for lower electronic states, in our DFT code (744 atoms): 197 s on one H100.", "RPBE single point of the host alone in the dipole's cell, with a search for lower electronic states, in our DFT code (744 atoms): 197 s on one H200.", "PBEsol relaxation of the host alone in the perfect supercell, with a search for lower electronic states, in our DFT code (288 atoms): 394 s on 32 vCPUs (AMD EPYC).", "PBEsol relaxation of the defect in the perfect supercell, with a search for lower electronic states, in our DFT code (288 atoms): 30 s on one H100.", "PBEsol single point of the host alone in the perfect supercell, on a finer mesh, in our DFT code (288 atoms): 27 s on one H200.", "PBEsol single point of the defect in the perfect supercell, on a finer mesh, in our DFT code (288 atoms): 29 s on one H100.", "r²SCAN single point of the defect in the perfect supercell, with a search for lower electronic states, in our DFT code (288 atoms): 43 s on one H100.", "r²SCAN single point of the host alone in the perfect supercell, with a search for lower electronic states, in our DFT code (288 atoms): 821 s on 32 vCPUs (AMD EPYC).", "RPBE single point of the defect in the perfect supercell, with a search for lower electronic states, in our DFT code (288 atoms): 28 s on one H100.", "RPBE single point of the host alone in the perfect supercell, with a search for lower electronic states, in our DFT code (288 atoms): 510 s on 32 vCPUs (AMD EPYC)."]}